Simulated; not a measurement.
{"series": "Diffusion of In along interfaces of Mo (bcc)", "what_changes": "the liner or cap", "about": "These values are gathered from the members' own records, and the series may have further members that aren't given here. A pair of members is compared in the methods that have both. The methods disagree on it if two put it in opposite orders, each by more than any stated margin, and it's otherwise too close to tell if one is within that margin. Signs are counted likewise. A percentage is null where the mean size is within the margin. Agreement between methods doesn't show that they're right.", "quantities": [{"quantity": "activation energy in the easiest direction, in eV", "methods_and_checks": ["r²SCAN forms and saddles in the DFT code, from a learned potential's search, with the other methods as single points on those structures, scaled to their own lattices. They're at 0 K, with one defect in a small periodic cell. Each activation energy counts from the lowest state in its own cell, so an interface that binds the mover can have a higher one than the crystal and still carry more. H, B, C, N and O were made to travel only as interstitials. Guests weren't tried inside the liner or cap. This sort missed its lab check, of activation energies along wires' interfaces. Differences between liners or caps were off by 0.39 eV, or 128% of their measured size. Real liners and caps are often amorphous, and ours are crystals."], "members": [{"member": "coincidence interface of Mo(001) with TiN(001)", "r²SCAN": 2.91, "PBEsol": 2.88, "RPBE": 2.61}, {"member": "coincidence interface of Mo(110) with Ti-terminated TiN(111)", "r²SCAN": 4.05, "PBEsol": 3.88, "RPBE": 3.6}, {"member": "coincidence interface of Mo(110) with β-Si3N4(0001)", "r²SCAN": 4.32, "PBEsol": 4.34, "RPBE": 4.01}], "agreement": {"margin": 0.05, "all methods": {"on_each_member's_sign": {"agree": 3, "disagree": 0}, "on_each_pair's_order": {"agree": 3, "disagree": 0}}, "PBEsol against r²SCAN": {"on_each_member's_sign": {"agree": 3, "disagree": 0}, "on_each_pair's_order": {"agree": 3, "disagree": 0}, "mean_difference": -0.06, "mean_absolute_difference_as_percent_of_the_mean_size": 2.0, "mean_absolute_difference_in_changes_between_members_as_percent_of_their_mean_size": 13.5}, "RPBE against r²SCAN": {"on_each_member's_sign": {"agree": 3, "disagree": 0}, "on_each_pair's_order": {"agree": 3, "disagree": 0}, "mean_difference": -0.353, "mean_absolute_difference_as_percent_of_the_mean_size": 9.4, "mean_absolute_difference_in_changes_between_members_as_percent_of_their_mean_size": 10.6}}}, {"quantity": "segregation energy of the lowest state, in eV (negative where it's bound)", "methods_and_checks": ["r²SCAN forms and saddles in the DFT code, from a learned potential's search, with the other methods as single points on those structures, scaled to their own lattices. They're at 0 K, with one defect in a small periodic cell. Each activation energy counts from the lowest state in its own cell, so an interface that binds the mover can have a higher one than the crystal and still carry more. H, B, C, N and O were made to travel only as interstitials. Guests weren't tried inside the liner or cap. This sort missed its lab check, of activation energies along wires' interfaces. Differences between liners or caps were off by 0.39 eV, or 128% of their measured size. Real liners and caps are often amorphous, and ours are crystals."], "members": [{"member": "coincidence interface of Mo(001) with TiN(001)", "r²SCAN": -1.37, "PBEsol": -1.37, "RPBE": -1.26}, {"member": "coincidence interface of Mo(110) with Ti-terminated TiN(111)", "r²SCAN": -0.61, "PBEsol": -0.61, "RPBE": -0.57}, {"member": "coincidence interface of Mo(110) with β-Si3N4(0001)", "r²SCAN": -1.13, "PBEsol": -1.06, "RPBE": -1.14}], "agreement": {"margin": 0.05, "all methods": {"on_each_member's_sign": {"agree": 3, "disagree": 0}, "on_each_pair's_order": {"agree": 3, "disagree": 0}}, "PBEsol against r²SCAN": {"on_each_member's_sign": {"agree": 3, "disagree": 0}, "on_each_pair's_order": {"agree": 3, "disagree": 0}, "mean_difference": 0.0233, "mean_absolute_difference_as_percent_of_the_mean_size": 2.3, "mean_absolute_difference_in_changes_between_members_as_percent_of_their_mean_size": 9.2}, "RPBE against r²SCAN": {"on_each_member's_sign": {"agree": 3, "disagree": 0}, "on_each_pair's_order": {"agree": 3, "disagree": 0}, "mean_difference": 0.0467, "mean_absolute_difference_as_percent_of_the_mean_size": 5.1, "mean_absolute_difference_in_changes_between_members_as_percent_of_their_mean_size": 15.8}}}, {"quantity": "activation energy in the easiest direction less the perfect crystal's, in eV", "methods_and_checks": ["r²SCAN forms and saddles in the DFT code, from a learned potential's search, with the other methods as single points on those structures, scaled to their own lattices. They're at 0 K, with one defect in a small periodic cell. Each activation energy counts from the lowest state in its own cell, so an interface that binds the mover can have a higher one than the crystal and still carry more. H, B, C, N and O were made to travel only as interstitials. Guests weren't tried inside the liner or cap. This sort missed its lab check, of activation energies along wires' interfaces. Differences between liners or caps were off by 0.39 eV, or 128% of their measured size. Real liners and caps are often amorphous, and ours are crystals."], "members": [{"member": "coincidence interface of Mo(001) with TiN(001)", "r²SCAN": -1.2, "PBEsol": -1.07, "RPBE": -1.05}, {"member": "coincidence interface of Mo(110) with Ti-terminated TiN(111)", "r²SCAN": -0.06, "PBEsol": -0.07, "RPBE": -0.07}, {"member": "coincidence interface of Mo(110) with β-Si3N4(0001)", "r²SCAN": 0.21, "PBEsol": 0.39, "RPBE": 0.35}], "agreement": {"margin": 0.05, "all methods": {"on_each_member's_sign": {"agree": 3, "disagree": 0}, "on_each_pair's_order": {"agree": 3, "disagree": 0}}, "PBEsol against r²SCAN": {"on_each_member's_sign": {"agree": 3, "disagree": 0}, "on_each_pair's_order": {"agree": 3, "disagree": 0}, "mean_difference": 0.1, "mean_absolute_difference_as_percent_of_the_mean_size": 21.8, "mean_absolute_difference_in_changes_between_members_as_percent_of_their_mean_size": 13.5}, "RPBE against r²SCAN": {"on_each_member's_sign": {"agree": 3, "disagree": 0}, "on_each_pair's_order": {"agree": 3, "disagree": 0}, "mean_difference": 0.0933, "mean_absolute_difference_as_percent_of_the_mean_size": 20.4, "mean_absolute_difference_in_changes_between_members_as_percent_of_their_mean_size": 11.3}}}, {"quantity": "activation energy of that mover's dilute flux in the easiest direction less the perfect crystal's, in eV (with the segregation energy counted)", "methods_and_checks": ["r²SCAN forms and saddles in the DFT code, from a learned potential's search, with the other methods as single points on those structures, scaled to their own lattices. They're at 0 K, with one defect in a small periodic cell. Each activation energy counts from the lowest state in its own cell, so an interface that binds the mover can have a higher one than the crystal and still carry more. H, B, C, N and O were made to travel only as interstitials. Guests weren't tried inside the liner or cap. This sort missed its lab check, of activation energies along wires' interfaces. Differences between liners or caps were off by 0.39 eV, or 128% of their measured size. Real liners and caps are often amorphous, and ours are crystals."], "members": [{"member": "coincidence interface of Mo(001) with TiN(001)", "r²SCAN": -2.57, "PBEsol": -2.44, "RPBE": -2.31}, {"member": "coincidence interface of Mo(110) with Ti-terminated TiN(111)", "r²SCAN": -0.67, "PBEsol": -0.68, "RPBE": -0.64}, {"member": "coincidence interface of Mo(110) with β-Si3N4(0001)", "r²SCAN": -0.92, "PBEsol": -0.67, "RPBE": -0.79}], "agreement": {"margin": 0.05, "all methods": {"on_each_member's_sign": {"agree": 3, "disagree": 0}, "on_each_pair's_order": {"agree": 2, "disagree": 0, "too_close_to_tell": 1}}, "PBEsol against r²SCAN": {"on_each_member's_sign": {"agree": 3, "disagree": 0}, "on_each_pair's_order": {"agree": 2, "disagree": 0, "too_close_to_tell": 1}, "mean_difference": 0.123, "mean_absolute_difference_as_percent_of_the_mean_size": 9.4, "mean_absolute_difference_in_changes_between_members_as_percent_of_their_mean_size": 13.7}, "RPBE against r²SCAN": {"on_each_member's_sign": {"agree": 3, "disagree": 0}, "on_each_pair's_order": {"agree": 3, "disagree": 0}, "mean_difference": 0.14, "mean_absolute_difference_as_percent_of_the_mean_size": 10.1, "mean_absolute_difference_in_changes_between_members_as_percent_of_their_mean_size": 12.1}}}]}